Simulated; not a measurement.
{"what": "One Cl atom of 25 eV hits Si(100)-(2×1), with one Cl on each dimer atom, along the normal, as an ion from a plasma would", "aimed_at": "point 1 of an evenly scattered sequence", "series": "Other records change one of the energy, the projectile, the angle, the aim and the surface.", "method": "Born–Oppenheimer dynamics on r²SCAN forces from plane-wave PAW DFT in VASP, at a cutoff of 400 eV, with the PAW files Si_GW, H_GW and Cl_h, the Γ point, Gaussian smearing of 0.08 eV and no dipole correction. Our script moved the atoms by velocity Verlet, with a varying time step. The slab was relaxed in r²SCAN, to forces of 0.03 eV/Å, and starts at rest, with no thermal or zero-point motion. The Cl arrives as a neutral atom with 25 eV far from the surface, and stands for an ion that has been neutralised on its way in. It starts spin-polarised, and the total spin is free to change. The atoms at the slab's back are on weak springs, with friction and a mass of at least 16 daltons, so that they take up the shock as a deep solid would. Atoms over 6.1 Å to the side of the first contact have a weaker friction, which takes up what would have spread sideways, unless the projectile has touched them or they're off their sites. Spin-polarised states are tried as atoms come loose. They're also tried every 70 steps while a bond is broken. If a trial's state is lower, and the atom or group that gains the moment is loose, that gets the difference back as motion, having been pulled back by too high a state. Otherwise the difference is lost. Whatever comes clear of the slab is taken out of the cell, and its energy is corrected for the rest of its way by calculating it and the slab apart. The run ends 60 fs after the last atom had 1 eV or was on its way out, or at a limit of time or steps. It goes on for up to 510 fs after the hardest collision while a halogen, or a projectile heavier than He, is driven in and most of the energy is potential, since it may then rebound. If a bond has changed, an atom other than H is over 2 Å from its place, or the slab has gained or lost an atom, it's then relaxed with its back held, which is a sudden quench. Any fall to another spin state that VASP made by itself, between trials, counts in the total's error.", "surface": "The slab was cut from the bulk crystal, with 7 atomic layers and an H-capped back. The lowest 2 layers and their H are held. For this impact it was repeated sideways, to 2 times the area and thickened by 2.7 Å of its crystal. The cell is Si₁₄₄Cl₁₆H₃₂, over 236 Å², and 13.6 Å thick. Here only 64 atoms count as its back, and the rest are free.", "known_errors": "This is one trajectory, and no yield or mean. The first collision changes smoothly with the aim and the energy, but what leaves and what damage stays can change wholly with a shift of a few tenths of an Å, as a real surface's vibrations would bring. The surface is undamaged, where one under a plasma is soon disordered. The electrons stay in their ground state, so an ion's neutralisation energy and any heating of the electrons are left out. Along the part of its path that lies no more than 1 Å outside the slab, Lindhard and Scharff's formula puts the projectile's loss to them at 1.8 eV (7% of its energy), which is only a rough guide for so slow an atom. The usual cells' sizes and frictions were tested with the learned potential NEP89 and a ZBL repulsion, on 780 impacts of Ar at 25 to 75 eV on 13 surfaces, against cells of about 800 to 1,500 atoms, which for the amorphous ones were wider but no deeper. The projectile's fate was the same in 97%, and the energy that it kept differed by a mean 0.4% of the impact's. Where either cell lost an atom off its top, both lost as many in about 70%. The counts of broken bonds differed by 28% of their mean. This sort of impact hasn't been checked against measurements.", "depths": "Depths count down from the host's top, which is the highest atom of its own elements in the slab at rest, outside any loose molecule, and are negative above that. Bonds are judged by distance.", "first_atoms_near_the_line_of_flight_in_r²SCAN": [{"atom": "Si", "depth_Å": 1.21, "off_the_line_by_Å": 1.91, "bonded_to": "4 Si", "its_shortest_bond_Å": 2.35}, {"atom": "Si", "depth_Å": 2.45, "off_the_line_by_Å": 0.14, "bonded_to": "4 Si", "its_shortest_bond_Å": 2.37}, {"atom": "Si", "depth_Å": 3.84, "off_the_line_by_Å": 1.84, "bonded_to": "4 Si", "its_shortest_bond_Å": 2.37}, {"atom": "Si", "depth_Å": 6.65, "off_the_line_by_Å": 1.81, "bonded_to": "4 Si", "its_shortest_bond_Å": 2.34}], "outcome_in_r²SCAN": "The Cl hasn't left by the end, when it's 1.5 Å beneath the host's top, with 0.3 eV of kinetic energy. Nothing leaves within 563 fs. The impact reaches the slab's back, so the slab wasn't relaxed.", "the_trajectory_in_r²SCAN": {"fs": 563, "steps": 279, "the_projectile's_greatest_depth_Å": 2.58, "its_closest_approaches_Å": {"Cl": 2.6, "Si": 1.49}, "greatest_kinetic_energy_of_one_of_the_slab's_atoms_eV": {"Si": {"in_the_trajectory": 18.21, "from_a_head-on_collision_of_two_free_atoms": 24.66}, "Cl": {"in_the_trajectory": 0.1, "from_a_head-on_collision_of_two_free_atoms": 25.0}}, "where_the_energy_is_at_the_end_eV": {"the_motion_of_all_that_left": 0.0, "the_motion_of_all_that_stayed": 3.25, "potential_energy": 7.46, "taken_up_by_friction": 14.13, "lost_in_changes_of_electronic_state": 0.05, "lost_by_the_total's_error": 0.11}, "some_steps": {"columns": ["fs", "the projectile's depth, Å", "its kinetic energy, eV", "its nearest atom, Å", "the slab's kinetic energy, eV", "the potential energy, eV"], "rows": [[0.8, -4.55, 25.28, "Cl 3.68", 0.0, -0.28], [6.1, -3.92, 25.27, "Cl 3.26", 0.0, -0.25], [11.5, -3.29, 24.97, "Cl 2.92", 0.01, 0.01], [16.9, -2.66, 24.56, "Cl 2.69", 0.02, 0.42], [22.4, -2.03, 24.32, "Cl 2.60", 0.05, 0.64], [27.9, -1.4, 24.54, "Cl 2.67", 0.12, 0.36], [33.3, -0.77, 25.4, "Si 2.76", 0.21, -0.58], [38.6, -0.14, 25.27, "Si 2.34", 0.27, -0.53], [51.7, 1.18, 6.16, "Si 1.49", 7.8, 11.09], [90.5, 1.75, 0.25, "Si 2.63", 11.94, 12.66], [257.4, 2.57, 0.05, "Si 2.36", 5.79, 11.73], [383.4, 1.98, 0.66, "Si 2.18", 4.67, 8.18], [545.4, 1.62, 0.09, "Si 2.12", 3.45, 7.39]]}}, "the_hardest_collision": {"about": "The step with the greatest force on the projectile, before anything had left. Its potential energy counts from the slab at rest and the projectile far away, and is a single point in each method on r²SCAN's structures. ", "fs": 51.7, "depth_Å": 1.18, "nearest_atom": "Si", "distance_Å": 1.49, "r²SCAN_force_eV_per_Å": 43.6, "the_projectile's_kinetic_energy_eV": 6.16, "potential_energy_eV": {"r²SCAN": 11.1, "r²SCAN+rVV10": 10.91, "PBEsol": 10.22, "RPBE": 11.73}, "the_methods'_spread": "1.51 eV, which is 6% of the impact's energy", "potential_energy_in_tests_eV": {"r²SCAN with a cutoff of 600 eV": 11.05}}, "starting_structure": {"about": "36 atoms at and beneath the first contact, relaxed in r²SCAN. All places are in Cartesian Å, with x and y from the aim, and z from the host's top. The line of flight crosses x = y = 0 at z = 3.93.", "cell": [[10.872, 10.872, 0.0], [-10.872, 10.872, 0.0], [0.0, 0.0, 27.6]], "r²SCAN_gap_on_these_k-points_eV": 1.22, "atoms": ["Cl -0.15 2.74 1.94", "Cl -2.87 0.03 1.94", "Cl 2.59 0.01 1.93", "Cl -0.13 -2.71 1.93", "Si -0.64 3.23 0.00", "Si -3.36 0.52 0.00", "Si 4.79 -2.20 0.00", "Si 2.08 -4.92 0.00", "Si 3.08 -0.49 0.00", "Si 0.37 -3.21 0.00", "Si -2.35 4.94 0.00", "Si -5.07 2.23 0.00", "Si -1.56 1.44 -1.21", "Si 1.16 4.16 -1.21", "Si -4.28 -1.28 -1.21", "Si 3.87 -4.00 -1.21", "Si 1.29 -1.41 -1.21", "Si 4.01 1.30 -1.21", "Si -1.43 -4.13 -1.21", "Si -4.15 4.02 -1.21", "Si -0.14 0.01 -2.45", "Si 2.58 2.73 -2.45", "Si -2.86 -2.70 -2.45", "Si 2.58 -2.71 -2.69", "Si -2.85 2.73 -2.69", "Si 5.30 0.01 -2.69", "Si 1.22 1.37 -3.84", "Si -1.49 -1.35 -3.84", "Si 3.94 -1.35 -4.02", "Si 1.23 -4.07 -4.02", "Si -1.49 4.08 -4.02", "Si -4.21 1.37 -4.02", "Si 2.56 0.04 -5.29", "Si -0.16 -2.68 -5.29", "Si -0.10 2.70 -5.29", "Si -2.82 -0.02 -5.29"]}, "run_times": ["r²SCAN relaxation in VASP (192 atoms): 1,309 s on 32 vCPUs (AMD EPYC).", "single points of a free atom or molecule in VASP, in several spin states (r²SCAN), 2 runs (1 atoms): 28 to 45 s each on 16 vCPUs (AMD EPYC).", "a leg of a r²SCAN trajectory in VASP, 10 runs (193 atoms): 2,822 to 10,919 s each on 32 vCPUs (AMD EPYC, Intel Xeon).", "single points in VASP (r²SCAN, r²SCAN+rVV10, PBEsol, RPBE), 2 runs (192 to 193 atoms): 635 to 786 s each on 32 vCPUs (AMD EPYC).", "single points of a free atom or molecule in VASP, in several spin states (r²SCAN, r²SCAN+rVV10, PBEsol, RPBE) (1 atoms): 68 s on 16 vCPUs (AMD EPYC).", "r²SCAN single point in VASP, with Bader's charges by critic2 (192 atoms): 836 s on 32 vCPUs (Intel Xeon).", "single points in VASP, with no result as it ran out of memory: 750 s on 32 vCPUs (Intel Xeon).", "single points in VASP (r²SCAN, HSE06) (193 atoms): 386 s on 60 vCPUs (Intel Xeon).", "single points in VASP (r²SCAN, HSE06) (192 atoms): 1,862 s on 32 vCPUs (AMD EPYC).", "single points of a free atom or molecule in VASP, in several spin states (r²SCAN, HSE06) (1 atoms): 41 s on 16 vCPUs (Intel Xeon).", "single point in VASP (r²SCAN), 2 runs (192 to 193 atoms): 288 to 1,908 s each on 32 vCPUs (AMD EPYC, Intel Xeon)."]}